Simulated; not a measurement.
{"series": "Core-level shifts of the host's atoms around a guest on a site of N next to O on a site of N in cubic BN", "what_changes": "the guest and the charge, and with them at times the shape or the kind of site", "about": "These values are gathered from the members' own records, and the series may have further members that aren't given here. A pair of members is compared in the methods that have both. The methods disagree on it if two put it in opposite orders, each by more than any stated margin, and it's otherwise too close to tell if one is within that margin. Signs are counted likewise. A percentage is null where the mean size is within the margin. Agreement between methods doesn't show that they're right.", "quantities": [{"quantity": "the B 1s shift of the defect's own B, or else of the one whose bonds it changes most, or if our count of bonds finds none, of the one within 5.5 Å that has the largest initial-state shift, against its own site in the perfect crystal (or, if it's on none, the mean of the sites), in eV", "methods_and_checks": ["Each is a ΔSCF shift in VASP, with a whole core hole, on r²SCAN's structure in a cell of 216 sites, and is positive for a higher binding energy. A small v is a vacancy. This method missed its lab check: r²SCAN's shifts of hosts' atoms were a mean 56% off those measured for the same bonds at surfaces, at interfaces and in films, mostly too large at charged defects and too small at neutral ones, and its shifts of guests were 89% off. That of Si–H in silicon had the wrong sign, and no metal's line was checked. In our test on one pair of gas molecules, the frozen core of this PAW file for B made the B 1s shift 7% larger than all-electron ΔSCF's in PySCF."], "members": [{"member": "C_N–O_N(0)", "note": "The B is on or near a site of its own, 1.5 Å from the nearest part of the defect, and has 1 C at 1.52 Å, 2 N at 1.54 Å and 1 O at 1.74 Å. Another B's initial-state shift in r²SCAN is the other way, +0.97 eV against this one's -0.39.", "r²SCAN": -0.42, "HSE06": -0.37, "PBEsol": -0.41}, {"member": "O_N–O_N(0)", "note": "The B is on or near a site of its own, 1.5 Å from the nearest part of the defect, and has 1 O at 1.49 Å, 2 N at 1.58 Å and 1 B at 1.72 Å. Another B's initial-state shift in r²SCAN is the other way, +0.72 eV against this one's -1.02.", "r²SCAN": -1.28, "HSE06": -1.28, "PBEsol": -1.16}], "agreement": {"margin": 0.1, "all methods": {"on_each_member's_sign": {"agree": 2, "disagree": 0}, "on_each_pair's_order": {"agree": 1, "disagree": 0}}, "HSE06 against r²SCAN": {"on_each_member's_sign": {"agree": 2, "disagree": 0}, "on_each_pair's_order": {"agree": 1, "disagree": 0}, "mean_difference": 0.025, "mean_absolute_difference_as_percent_of_the_mean_size": 2.9, "mean_absolute_difference_in_changes_between_members_as_percent_of_their_mean_size": 5.8}, "PBEsol against r²SCAN": {"on_each_member's_sign": {"agree": 2, "disagree": 0}, "on_each_pair's_order": {"agree": 1, "disagree": 0}, "mean_difference": 0.065, "mean_absolute_difference_as_percent_of_the_mean_size": 7.6, "mean_absolute_difference_in_changes_between_members_as_percent_of_their_mean_size": 12.8}}}]}